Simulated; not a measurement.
{"material": "Pnnm CuSe₂(010) on Fm-3m BaSe(100)", "family": "metals on semiconductors and insulators", "design": {"substrate": "BaSe", "film": "CuSe2", "fit": 1}, "method": "One abrupt interface between two stoichiometric slabs in vacuum, at 0 K, with the film strained to the substrate. Indices are on the axes of each space group's standard setting. Each crystal was relaxed beforehand in r²SCAN+rVV10 in VASP. The learned potential PET-MAD ranked its faces and endings, and with D3 chose the arrangement, and but for magnetic metals and some other magnets set the film's thinning and inner displacements and each slab's far face, which DFT holds as they are. r²SCAN+rVV10 in our DFT code (PAW, 480 eV, dipole correction) relaxed up to 6 Å on each side of the interface, and the same atoms of each slab alone, for up to three pairs of endings. The values are those of the pair with the highest work of separation less the cost of its two cuts, which is the potential's less what the bare slabs gain in DFT. Band edges are those of the unstrained bulk crystals in HSE06, plus any spin–orbit shift from r²SCAN in VASP, lined up by the atoms' potentials in each slab's middle, and followed to the interface along any field there.", "check_against_measurements": {"summary": "The barriers were compared with published measurements on 249 pairs, whatever face was measured and with a pair's two barriers related by its measured gap, and were 0.45 eV off for electrons and 0.53 for holes (root mean square), with the largest misses on wide gaps. Their differences between two substrates under one metal beat predicting none, though for electrons only narrowly without the gaps of over 5 eV, but those between two metals on one substrate didn't: they were 0.44 eV off against 0.38, though 70% of those measured at 0.2 eV or more had the right sign. The works were compared with those of 62 pairs, mostly from liquid drops on ceramics or glass and then raised by 28% (the median by which the solid metals' calculated surface energies exceed their liquids' measured surface tensions), and were 0.76 J/m² too high on average, most of all on nitrides, SiC and diamond, and their differences were worse than predicting none (1.04 against 0.54 J/m²). The dipole is unchecked. Where two metals' barriers were calculated to differ by 0.65 eV or more, the measured difference was typically a third of that, so a ranking of metals is the calculation's, and may not hold in real contacts. The 25 electron barriers that were calculated at 0.6 eV or less, with 1.5 eV or more for holes, were 0.5 eV too low on average. About a fifth of the library was added after this comparison: most of its magnets, ordered alloys and semimetals, every crystal of over 24 atoms, and those with Pr, Nd or a noble gas. Eleven electron barriers with those metals, seven of them Cr's, were then 0.77 eV off, or 0.43 without Cr on BN, which was 2.2 eV too low. Three more were stopped unfinished.", "properties": {"electron barrier": {"bar": "missed, with an error in a change of substrate of 0.63 eV, against a bar of 0.40 and 1.31 for predicting no change", "least_change_taken_as_resolved": "0.65 eV"}, "hole barrier": {"bar": "missed, with an error in a change of substrate of 0.80 eV, against a bar of 0.40 and 1.71 for predicting no change", "least_change_taken_as_resolved": "0.8 eV"}}, "failed": {"a barrier's change between two metals on one substrate": "an error of 0.44 eV, against a bar of 0.40 and 0.38 for predicting no change", "work of separation": "an error in a change of 1.04 J/m², against a bar of 0.45 and 0.54 for predicting no change"}}, "known_limit": "Against measurements of liquid metals on crystals with a gap, this method's works of separation did worse than predicting no change. They are those of ideal, clean faces, and can be many times the measured ones, above all on diamond, SiC and nitrides. Our DFT code often warns that a k-mesh, which is shifted off Γ, lacks the crystal's symmetry. For 107 bulk crystals with that warning, the HSE06 gaps were within 0.1 eV of VASP's. Its effect on the slabs is untested.", "warnings": ["Nothing tests how far the two crystals would react in time, or whether this interface could be grown. Other faces, endings or oxygen contents can give very different values."], "substrate": {"formula": "BaSe", "space_group": "Fm-3m", "lattice_lengths_A": [6.609, 6.609, 6.609], "face": "(100)", "cells_in_the_ending": 1, "outer_planes_before_relaxing": "BaSe, BaSe at 3.3 Å", "on_the_relaxed_bare_face": "each element's outermost atom lies at a depth of 0.0 Å for Se and 0.0 Å for Ba", "hse06_gap_eV": 2.67, "r2scan_rvv10_gap_without_spin_orbit_coupling_eV": 2.31, "spin_orbit_coupling_included": true, "bare_ionisation_energy_eV": 4.77, "bare_electron_affinity_eV": 2.1}, "film": {"formula": "CuSe2", "space_group": "Pnnm", "lattice_lengths_A": [5.006, 6.195, 3.737], "face": "(010)", "cells_in_the_ending": 1, "outer_planes_before_relaxing": "Se, Cu at 0.7 Å, Se at 1.4 Å", "on_the_relaxed_bare_face": "each element's outermost atom lies at a depth of 0.0 Å for Se and 0.9 Å for Cu", "note": "The lattice lengths are the unstrained crystal's, and the bare levels the strained film's.", "bare_work_function_eV": 5.08}, "fit": "7 cells of CuSe₂(010) on 6 of BaSe(100), with [102] along [011], in 131.0 Å² and 156 atoms; the film is strained by +4.8% and −4.5% in the plane and +0.3% along its normal", "values": {"electron_barrier_eV": 2.09, "hole_barrier_eV": 0.57, "work_of_separation_J_per_m2": 0.39, "shortest_distance_across_A": 3.08, "interface_dipole_eV": 0.88}, "standard_errors": {}, "definitions": {"electron_barrier_eV": "The substrate's conduction edge less the Fermi level.", "hole_barrier_eV": "The Fermi level less the substrate's valence edge.", "work_of_separation_J_per_m2": "The energy to part the interface into two relaxed slabs, with the film still strained.", "shortest_distance_across_A": "The shortest distance between an atom of the substrate and one of the film.", "interface_dipole_eV": "How far joining raises the film's levels against the substrate's, from where a common vacuum level puts them."}, "search": ["the learned potential PET-MAD, with D3's dispersion, relaxed 32 placings, and has a work of separation of 0.48 J/m² for this one", "BaSe ends, before relaxing and in one cell of its face, in BaSe, BaSe at 3.3 Å", "CuSe₂ ends, before relaxing and in one cell of its face, in Se, Cu at 0.7 Å, Se at 1.4 Å"], "other_endings": [], "bonding": "shortest distance across 3.08 Å (Se–Se, the film's atom first); contacts within 1.17 times their covalent radii and 0.7 Å of both atoms' shortest: Se–Ba 6.9 per nm² at 3.32–3.83 Å, Cu–Ba 1.5 per nm² at 3.92–4.04 Å", "structure": {"cell_A": [[-9.347, 0.0, 0.0], [-4.673, -14.02, 0.0], [0.0, 0.0, 44.8]], "symbols": "Ba Se Ba Se Ba Se Ba Se Ba Se Ba Se Ba Se Ba Se Ba Se Ba Se Ba Se Ba Se Ba Se Ba Se Ba Se Ba Se Ba Se Ba Se Ba Se Ba Se Ba Se Ba Se Ba Se Ba Se Ba Se Ba Se Ba Se Ba Se Ba Se Ba Se Ba Se Ba Se Ba Se Ba Se Ba Se Ba Se Se Cu Se Se Cu Se Se Cu Se Se Cu Se Se Cu Se Se Cu Se Se Cu Se Se Cu Se Se Cu Se Se Cu Se Se Cu Se Se Cu Se Se Cu Se Se Cu Se Se Cu Se Se Cu Se Se Cu Se Se Cu Se Se Cu Se Se Cu Se Se Cu Se Se Cu Se Se Cu Se Se Cu Se Se Cu Se Se Cu Se Se Cu Se Se Cu Se", "substrate_atoms": 72, "positions_from_the_learned_potential_A": [[-7.01, -7.01, 7.25], [-9.35, -9.34, 7.22], [-9.34, -9.34, 10.48], [-7.01, -7.0, 10.48], [-7.01, -7.01, 13.8], [-9.35, -9.35, 13.8], [-9.35, -9.35, 17.1], [-7.01, -7.01, 17.1], [-7.02, -7.0, 20.43], [-9.36, -9.35, 20.36], [-9.4, -9.38, 23.68], [-7.05, -7.02, 23.58], [-7.01, -2.33, 7.25], [-9.35, -4.67, 7.22], [-9.34, -4.67, 10.48], [-7.01, -2.33, 10.48], [-7.01, -2.34, 13.8], [-9.35, -4.67, 13.8], [-9.35, -4.67, 17.1], [-7.01, -2.34, 17.1], [-7.02, -2.35, 20.43], [-9.36, -4.67, 20.42], [-9.36, -4.66, 23.9], [-6.96, -2.36, 23.6], [-11.68, -7.01, 7.25], [-4.67, -9.34, 7.22], [-4.67, -9.34, 10.48], [-2.34, -7.0, 10.48], [-2.34, -7.01, 13.8], [-4.67, -9.35, 13.8], [-4.67, -9.35, 17.1], [-11.68, -7.01, 17.1], [-2.34, -7.0, 20.47], [-4.67, -9.34, 20.4], [-4.69, -9.34, 23.78], [-2.35, -7.04, 23.7], [-2.33, -2.33, 7.25], [-4.67, -4.67, 7.22], [-4.67, -4.67, 10.48], [-2.34, -2.33, 10.48], [-2.34, -2.34, 13.8], [-4.67, -4.67, 13.8], [-4.67, -4.67, 17.1], [-2.34, -2.34, 17.1], [-2.33, -2.35, 20.46], [-4.67, -4.68, 20.4], [-4.66, -4.7, 23.8], [-2.34, -2.3, 23.68], [-7.01, -11.68, 7.25], [-9.35, -14.02, 7.22], [-9.34, -14.02, 10.48], [-7.01, -11.68, 10.48], [-7.01, -11.68, 13.8], [-4.67, 0.0, 13.8], [-4.67, 0.0, 17.1], [-7.01, -11.68, 17.1], [-7.0, -11.68, 20.41], [-4.67, -0.0, 20.34], [-9.34, -14.02, 23.63], [-7.04, -11.62, 23.59], [-11.68, -11.68, 7.25], [-4.67, -14.02, 7.22], [-14.02, -14.02, 10.48], [-11.68, -11.68, 10.48], [-11.68, -11.68, 13.8], [0.0, 0.0, 13.8], [0.0, 0.0, 17.1], [-11.68, -11.68, 17.1], [-11.7, -11.69, 20.42], [-0.01, -0.0, 20.41], [-4.68, -14.02, 23.82], [-11.7, -11.75, 23.59], [-2.09, -1.26, 37.58], [-5.81, -13.2, 36.66], [-8.36, -12.88, 36.26], [-5.3, -13.95, 34.38], [-8.83, -12.17, 33.73], [-6.35, -12.39, 32.99], [-2.01, -1.39, 31.33], [-5.84, -13.16, 30.62], [-8.3, -12.95, 29.93], [-5.37, -13.88, 28.22], [-8.74, -12.23, 27.62], [-6.34, -12.42, 26.61], [-6.1, -9.27, 37.58], [-5.15, -7.19, 36.66], [-7.7, -6.87, 36.26], [-4.63, -7.94, 34.38], [-8.17, -6.16, 33.73], [-5.68, -6.39, 32.99], [-6.01, -9.38, 31.29], [-5.15, -7.17, 30.56], [-7.63, -6.94, 29.91], [-4.67, -7.88, 27.94], [-8.21, -6.16, 27.67], [-5.8, -6.15, 26.8], [-12.77, -13.27, 37.58], [-11.82, -11.2, 36.66], [-5.03, -10.88, 36.26], [-11.31, -11.95, 34.38], [-5.49, -10.17, 33.73], [-12.36, -10.39, 32.99], [-12.68, -13.39, 31.32], [-11.83, -11.18, 30.54], [-4.98, -10.95, 29.91], [-11.37, -11.89, 27.98], [-5.53, -10.25, 27.62], [-12.5, -10.19, 26.82], [-2.76, -7.27, 37.58], [-1.81, -5.19, 36.66], [-4.36, -4.87, 36.26], [-10.64, -5.94, 34.38], [-4.83, -4.16, 33.73], [-2.34, -4.38, 32.99], [-2.68, -7.39, 31.3], [-1.82, -5.17, 30.57], [-4.3, -4.94, 29.91], [-10.73, -5.85, 28.07], [-4.78, -4.14, 27.66], [-2.34, -4.23, 26.64], [-9.44, -11.27, 37.58], [-8.48, -9.2, 36.66], [-11.04, -8.88, 36.26], [-7.97, -9.95, 34.38], [-11.5, -8.17, 33.73], [-9.02, -8.39, 32.99], [-9.36, -11.39, 31.3], [-8.49, -9.17, 30.56], [-10.97, -8.94, 29.93], [-7.99, -9.94, 28.06], [-11.51, -8.13, 27.65], [-9.12, -8.27, 26.81], [-8.77, -5.26, 37.58], [-7.82, -3.19, 36.66], [-1.02, -2.87, 36.26], [-7.3, -3.94, 34.38], [-1.49, -2.16, 33.73], [-8.35, -2.38, 32.99], [-8.68, -5.38, 31.29], [-7.84, -3.17, 30.57], [-10.31, -2.94, 29.93], [-7.4, -3.85, 27.87], [-1.52, -2.13, 27.65], [-8.59, -2.18, 26.7], [-5.43, -3.26, 37.58], [-4.48, -1.18, 36.66], [-7.03, -0.87, 36.26], [-3.97, -1.93, 34.38], [-7.5, -0.15, 33.73], [-5.01, -0.38, 32.99], [-5.36, -3.4, 31.29], [-4.49, -1.17, 30.57], [-6.99, -0.95, 29.94], [-3.98, -1.89, 28.11], [-7.57, -0.16, 27.7], [-5.16, -0.24, 26.88]], "relaxed_positions_A": [[-7.01, -7.01, 7.25], [-9.35, -9.34, 7.22], [-9.34, -9.34, 10.48], [-7.01, -7.0, 10.48], [-7.01, -7.01, 13.8], [-9.35, -9.35, 13.8], [-9.35, -9.35, 17.1], [-7.01, -7.01, 17.1], [-7.02, -7.0, 20.4], [-9.36, -9.35, 20.39], [-9.41, -9.37, 23.65], [-7.07, -7.01, 23.6], [-7.01, -2.33, 7.25], [-9.35, -4.67, 7.22], [-9.34, -4.67, 10.48], [-7.01, -2.33, 10.48], [-7.01, -2.34, 13.8], [-9.35, -4.67, 13.8], [-9.35, -4.67, 17.1], [-7.01, -2.34, 17.1], [-7.03, -2.35, 20.4], [-9.36, -4.67, 20.47], [-9.37, -4.66, 23.84], [-6.98, -2.35, 23.62], [-11.68, -7.01, 7.25], [-4.67, -9.34, 7.22], [-4.67, -9.34, 10.48], [-2.34, -7.0, 10.48], [-2.34, -7.01, 13.8], [-4.67, -9.35, 13.8], [-4.67, -9.35, 17.1], [-11.68, -7.01, 17.1], [-2.34, -7.0, 20.44], [-4.68, -9.34, 20.44], [-4.69, -9.32, 23.73], [-2.35, -7.03, 23.72], [-2.33, -2.33, 7.25], [-4.67, -4.67, 7.22], [-4.67, -4.67, 10.48], [-2.34, -2.33, 10.48], [-2.34, -2.34, 13.8], [-4.67, -4.67, 13.8], [-4.67, -4.67, 17.1], [-2.34, -2.34, 17.1], [-2.34, -2.35, 20.43], [-4.67, -4.67, 20.43], [-4.66, -4.7, 23.74], [-2.36, -2.3, 23.72], [-7.01, -11.68, 7.25], [-9.35, -14.02, 7.22], [-9.34, -14.02, 10.48], [-7.01, -11.68, 10.48], [-7.01, -11.68, 13.8], [-4.67, 0.0, 13.8], [-4.67, 0.0, 17.1], [-7.01, -11.68, 17.1], [-7.01, -11.68, 20.39], [-4.67, -0.0, 20.38], [-9.35, -14.02, 23.62], [-7.05, -11.62, 23.65], [-11.68, -11.68, 7.25], [-4.67, -14.02, 7.22], [-14.02, -14.02, 10.48], [-11.68, -11.68, 10.48], [-11.68, -11.68, 13.8], [0.0, 0.0, 13.8], [0.0, 0.0, 17.1], [-11.68, -11.68, 17.1], [-11.7, -11.69, 20.39], [-0.02, -0.0, 20.45], [-4.68, -14.01, 23.76], [-11.71, -11.73, 23.61], [-2.1, -1.25, 37.62], [-5.82, -13.19, 36.71], [-8.37, -12.87, 36.31], [-5.31, -13.94, 34.42], [-8.84, -12.16, 33.77], [-6.35, -12.39, 33.04], [-1.99, -1.38, 31.31], [-5.82, -13.17, 30.64], [-8.28, -12.95, 29.93], [-5.35, -13.9, 28.17], [-8.75, -12.22, 27.59], [-6.35, -12.41, 26.54], [-6.1, -9.26, 37.62], [-5.15, -7.19, 36.71], [-7.7, -6.87, 36.31], [-4.64, -7.93, 34.42], [-8.17, -6.16, 33.77], [-5.69, -6.38, 33.04], [-6.0, -9.38, 31.26], [-5.15, -7.16, 30.65], [-7.61, -6.94, 29.91], [-4.64, -7.93, 27.86], [-8.18, -6.17, 27.62], [-5.79, -6.19, 26.73], [-12.78, -13.27, 37.62], [-11.83, -11.19, 36.71], [-5.03, -10.87, 36.31], [-11.32, -11.94, 34.42], [-5.5, -10.16, 33.77], [-12.36, -10.38, 33.04], [-12.68, -13.38, 31.3], [-11.82, -11.16, 30.62], [-4.95, -10.95, 29.9], [-11.31, -11.92, 27.86], [-5.51, -10.27, 27.57], [-12.47, -10.2, 26.74], [-2.77, -7.26, 37.62], [-1.81, -5.18, 36.71], [-4.37, -4.86, 36.31], [-10.65, -5.93, 34.42], [-4.83, -4.15, 33.77], [-2.35, -4.37, 33.04], [-2.67, -7.38, 31.28], [-1.82, -5.17, 30.61], [-4.3, -4.97, 29.9], [-10.7, -5.86, 27.99], [-4.8, -4.16, 27.62], [-2.34, -4.21, 26.6], [-9.44, -11.26, 37.62], [-8.49, -9.19, 36.71], [-11.04, -8.87, 36.31], [-7.98, -9.94, 34.42], [-11.51, -8.16, 33.77], [-9.02, -8.38, 33.04], [-9.35, -11.38, 31.27], [-8.48, -9.17, 30.58], [-10.98, -8.96, 29.91], [-7.97, -9.95, 28.01], [-11.52, -8.12, 27.6], [-9.12, -8.27, 26.79], [-8.77, -5.25, 37.62], [-7.82, -3.18, 36.71], [-1.03, -2.86, 36.31], [-7.31, -3.93, 34.42], [-1.5, -2.15, 33.77], [-8.36, -2.37, 33.04], [-8.68, -5.37, 31.27], [-7.83, -3.14, 30.68], [-10.3, -2.96, 29.94], [-7.36, -3.88, 27.75], [-1.51, -2.13, 27.64], [-8.57, -2.16, 26.64], [-5.44, -3.25, 37.62], [-4.48, -1.18, 36.71], [-7.04, -0.86, 36.31], [-3.97, -1.93, 34.42], [-7.5, -0.15, 33.77], [-5.02, -0.37, 33.04], [-5.36, -3.4, 31.27], [-4.47, -1.17, 30.6], [-6.98, -0.96, 29.94], [-3.96, -1.92, 28.09], [-7.58, -0.16, 27.68], [-5.15, -0.27, 26.89]], "largest_force_eV_per_A": 0.026}, "run_times": ["structure search with the learned potential PET-MAD and D3 (156 atoms): 152 s on 16 vCPUs (AMD EPYC).", "r²SCAN+rVV10 potentials and edges of a bulk crystal in our DFT code (2 atoms): 7 s on 16 vCPUs (Intel Xeon).", "HSE06 band edges of a bulk crystal in our DFT code (2 atoms): 6 s on 16 vCPUs (AMD EPYC).", "r²SCAN+rVV10 relaxation of a slab in our DFT code, 3 runs (72 to 156 atoms): 196 to 1,051 s each on 16 vCPUs (Intel Xeon).", "r²SCAN+rVV10 single point of a slab in our DFT code, 3 runs (72 to 156 atoms): 118 to 741 s each on 16 vCPUs (Intel Xeon)."]}